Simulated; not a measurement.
{"formula": "Ra2PCl", "space_group": "R-3m", "property": "Bader charges", "method": {"name": "r²SCAN+rVV10, with Bader's analysis of the density", "program": "our DFT code", "known_error": "In our tests on over 100 crystals, our DFT code's and VASP's mean charges of an element differed by 0.01 e in the median, and by about 0.3 e at most, in perchlorates, where our DFT code's match a calculation with all the electrons."}, "notes": ["A Bader charge is not an oxidation state: in a salt it's usually smaller, and in an alloy it also counts how the atoms share the space.", "Our own script averages the atoms' charges, and gives any maximum of the density on a bond between two like atoms of a non-metal or metalloid to those atoms.", "The values leave out spin–orbit coupling.", "The remaining notes are on the crystal's structure and ground state.", "Nearly all the compounds of Ra from which the hull is built are copies of like elements' compounds, so a missing competing phase is likelier than usual.", "The gap in r²SCAN+rVV10 is typically 20 to 30% too narrow, by our tests.", "With spin–orbit coupling a gap in r²SCAN+rVV10 is usually too narrow, so it needn't be nearer the real one than the gap without."], "values": {"mean_charges_e": {"Ra": 1.41, "P": -1.94, "Cl": -0.89}, "mean_basin_volumes_Å3": {"Ra": 34.9, "P": 44.9, "Cl": 37.7}}, "structure": {"cell": {"a": 4.79, "c": 22.999}, "sites": [["Ra", "6c", 0, 0, 0.2578], ["P", "3a", 0, 0, 0], ["Cl", "3b", 0, 0, 0.5]], "relaxed_in": "r²SCAN+rVV10", "starting_structure": "a guess, made by putting other elements into another crystal's structure, with its cell estimated from like compounds, by learned potentials and a fit to DFT's volumes"}, "ground_state": {"method": "r²SCAN+rVV10", "program": "our DFT code", "energy_above_hull_meV_per_atom": 0, "magnetic_order": "none"}, "run_times": {"this_property": ["Our DFT code, r²SCAN+rVV10 single point with Bader charges (4 atoms, 256 k-points): 28 s on 4 vCPUs (Intel Xeon)."]}}